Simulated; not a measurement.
{"material": "P6₃/mmc Tc(10-11) on Pmn2₁ Cu₃PSe₄(010)", "family": "metals on semiconductors and insulators", "design": {"substrate": "Cu3PSe4", "film": "Tc", "fit": 1}, "method": "One abrupt interface between two stoichiometric slabs in vacuum, at 0 K, with the film strained to the substrate. Each crystal was relaxed beforehand in r²SCAN+rVV10 in VASP. The learned potential PET-MAD ranked its faces and endings, and with D3 chose the arrangement, and but for a ferromagnet set the film's thinning and inner displacements and each slab's far face, which DFT holds as they are. r²SCAN+rVV10 in our DFT code (PAW, 480 eV, dipole correction) relaxed up to 6 Å on each side of the interface, and the same atoms of each slab alone, for up to three pairs of endings. The values are those of the pair with the highest work of separation less what its two cuts cost in the potential. Band edges are those of the unstrained bulk crystals in HSE06, plus any spin–orbit shift from r²SCAN in VASP, lined up by the atoms' potentials in each slab's middle, and followed to the interface along any field there.", "check_against_measurements": {"summary": "The barriers were compared with published measurements on 249 pairs, whatever face was measured and with a pair's two barriers related by its measured gap, and were 0.45 eV off for electrons and 0.53 for holes (root mean square), with the largest misses on wide gaps. Their differences between two substrates under one metal beat predicting none, though for electrons only narrowly without the gaps of over 5 eV, but those between two metals on one substrate didn't: they were 0.44 eV off against 0.38, though 70% of those measured at 0.2 eV or more had the right sign. The works were compared with those of 62 pairs, mostly from liquid drops on ceramics or glass and then raised by 28% (the median by which the solid metals' calculated surface energies exceed their liquids' measured surface tensions), and were 0.76 J/m² too high on average, most of all on nitrides, SiC and diamond, and their differences were worse than predicting none (1.04 against 0.54 J/m²). The dipole is unchecked. Where two metals' barriers were calculated to differ by 0.65 eV or more, the measured difference was typically a third of that, so a ranking of metals is the calculation's, and may not hold in real contacts. The 25 electron barriers that were calculated at 0.6 eV or less, with 1.5 eV or more for holes, were 0.5 eV too low on average. About a fifth of the library was added after this comparison: most of its magnets, ordered alloys and semimetals, every crystal of over 24 atoms, and those with Pr, Nd or a noble gas. Eleven electron barriers with those metals, seven of them Cr's, were then 0.77 eV off, or 0.43 without Cr on BN, which was 2.2 eV too low. Three more were stopped unfinished.", "properties": {"electron barrier": {"bar": "missed, with an error in a change of substrate of 0.63 eV, against a bar of 0.40 and 1.31 for predicting no change", "least_change_taken_as_resolved": "0.65 eV"}, "hole barrier": {"bar": "missed, with an error in a change of substrate of 0.80 eV, against a bar of 0.40 and 1.71 for predicting no change", "least_change_taken_as_resolved": "0.8 eV"}}, "failed": {"a barrier's change between two metals on one substrate": "an error of 0.44 eV, against a bar of 0.40 and 0.38 for predicting no change", "work of separation": "an error in a change of 1.04 J/m², against a bar of 0.45 and 0.54 for predicting no change"}}, "warnings": ["Nothing tests whether the two crystals would react, or whether this interface could be grown. Other faces, endings or oxygen contents can give very different values."], "caution": "Some of these results are doubtful; see the notes after them.", "substrate": {"formula": "Cu3PSe4", "space_group": "Pmn2_1", "lattice_lengths_A": [7.638, 6.639, 6.357], "face": "(010)", "cells_in_the_ending": 1, "outer_planes_before_relaxing": "Cu₂Se₂, CuPSe₂ at 1.2 Å", "hse06_gap_eV": 1.07, "spin_orbit_coupling_included": true, "bare_ionisation_energy_eV": 5.28, "bare_electron_affinity_eV": 4.21}, "film": {"formula": "Tc", "space_group": "P6_3/mmc", "lattice_lengths_A": [2.733, 2.733, 4.377], "face": "(10-11)", "cells_in_the_ending": 1, "outer_planes_before_relaxing": "Tc, Tc at 0.3 Å, Tc at 2.1 Å, Tc at 2.4 Å", "bare_work_function_eV": 4.87}, "fit": "7 cells of Tc(10-11) on 2 of Cu₃PSe₄(010), with [1-10-1] along [001], in 97.1 Å² and 212 atoms; the film is strained by +4.5% and −2.4% in the plane and −0.7% along its normal", "values": {"electron_barrier_eV": 0.69, "hole_barrier_eV": 0.38, "work_of_separation_J_per_m2": 3.27, "shortest_distance_across_A": 2.33, "interface_dipole_eV": -0.02}, "standard_errors": {"electron_barrier_eV": 0.2, "hole_barrier_eV": 0.2}, "definitions": {"electron_barrier_eV": "The substrate's conduction edge less the Fermi level.", "hole_barrier_eV": "The Fermi level less the substrate's valence edge.", "work_of_separation_J_per_m2": "The energy to part the interface into two relaxed slabs, with the film still strained.", "shortest_distance_across_A": "The shortest distance between an atom of the substrate and one of the film.", "interface_dipole_eV": "How far joining raises the film's levels against the substrate's, from where a common vacuum level puts them.", "standard_errors": "Rough allowances for tied endings, a field in a slab or charge in r²SCAN's bands. They aren't statistical, and leave out the method's own error."}, "search": ["the learned potential PET-MAD, with D3's dispersion, relaxed 32 placings, and has a work of separation of 3.33 J/m² for this one", "Cu₃PSe₄ ends, before relaxing and in one cell of its face, in Cu₂Se₂, CuPSe₂ at 1.2 Å", "Tc ends, before relaxing and in one cell of its face, in Tc, Tc at 0.3 Å, Tc at 2.1 Å, Tc at 2.4 Å"], "other_endings": [], "bonding": "shortest distance across 2.33 Å (Tc–P, the film's atom first); contacts within 1.17 times their covalent radii and 0.7 Å of both atoms' shortest: Tc–P 4.1 per nm² at 2.33–2.52 Å, Tc–Se 19.6 per nm² at 2.44–2.80 Å, Tc–Cu 11.3 per nm² at 2.56–2.70 Å", "structure": {"cell_A": [[6.357, 0.0, 0.0], [0.0, 15.276, 0.0], [0.0, 0.0, 50.4]], "symbols": "Se Se Cu Cu Se P Cu Se Se Cu P Se Cu Cu Se Se Se Se Cu Cu Se P Cu Se Se Cu P Se Cu Cu Se Se Se Se Cu Cu Se P Cu Se Se Cu P Se Cu Cu Se Se Se Se Cu Cu Se P Cu Se Se Cu P Se Cu Cu Se Se Se Se Cu Cu Se P Cu Se Se Cu P Se Cu Cu Se Se Se Se Cu Cu Se P Cu Se Se Cu P Se Cu Cu Se Se Se Se Cu Cu Se P Cu Se Se Cu P Se Cu Cu Se Se Se Se Cu Cu Se P Cu Se Se Cu P Se Cu Cu Se Se Tc Tc Tc Tc Tc Tc Tc Tc Tc Tc Tc Tc Tc Tc Tc Tc Tc Tc Tc Tc Tc Tc Tc Tc Tc Tc Tc Tc Tc Tc Tc Tc Tc Tc Tc Tc Tc Tc Tc Tc Tc Tc Tc Tc Tc Tc Tc Tc Tc Tc Tc Tc Tc Tc Tc Tc Tc Tc Tc Tc Tc Tc Tc Tc Tc Tc Tc Tc Tc Tc Tc Tc Tc Tc Tc Tc Tc Tc Tc Tc Tc Tc Tc Tc", "substrate_atoms": 128, "positions_from_the_learned_potential_A": [[5.7, 2.01, 6.71], [5.69, 5.64, 6.72], [3.59, 1.85, 7.64], [3.58, 5.79, 7.64], [2.31, 3.82, 7.61], [0.05, 3.83, 7.85], [6.12, 0.01, 8.01], [2.3, 15.28, 8.21], [5.61, 3.82, 9.99], [3.2, 3.82, 9.87], [3.19, 0.0, 10.27], [5.46, 15.28, 10.3], [0.09, 1.96, 11.2], [0.09, 5.67, 11.2], [2.46, 1.86, 11.29], [2.46, 5.78, 11.29], [5.63, 1.96, 13.45], [5.63, 5.68, 13.45], [3.27, 1.87, 13.55], [3.27, 5.76, 13.55], [2.29, 3.82, 14.49], [0.02, 3.82, 14.54], [0.0, 0.0, 14.67], [2.4, 0.0, 14.73], [5.58, 3.82, 16.64], [3.18, 3.82, 16.7], [3.2, 0.0, 16.84], [5.47, 0.0, 16.88], [0.09, 1.94, 17.83], [0.09, 5.69, 17.83], [2.46, 1.86, 17.93], [2.46, 5.78, 17.93], [5.63, 1.96, 20.09], [5.63, 5.68, 20.09], [3.27, 1.87, 20.18], [3.27, 5.76, 20.18], [2.29, 3.82, 21.13], [0.02, 3.82, 21.18], [0.0, 0.0, 21.31], [2.4, 0.0, 21.37], [5.58, 3.82, 23.28], [3.18, 3.82, 23.34], [3.2, 0.0, 23.48], [5.47, 0.0, 23.52], [0.09, 1.94, 24.47], [0.09, 5.69, 24.47], [2.46, 1.86, 24.57], [2.46, 5.78, 24.57], [5.56, 2.05, 26.58], [5.58, 5.76, 26.76], [3.2, 1.95, 26.99], [3.19, 5.78, 26.88], [2.07, 3.9, 27.82], [6.06, 3.86, 27.92], [0.06, 0.03, 27.5], [2.32, 15.14, 28.1], [3.92, 4.79, 31.21], [4.19, 3.5, 29.22], [3.59, 1.33, 29.43], [5.42, 0.07, 29.67], [3.83, 1.08, 31.64], [3.85, 7.55, 30.03], [0.28, 2.24, 31.5], [0.77, 5.41, 31.64], [5.7, 9.65, 6.71], [5.69, 13.28, 6.72], [3.59, 9.48, 7.64], [3.58, 13.42, 7.64], [2.31, 11.45, 7.61], [0.05, 11.46, 7.85], [6.12, 7.65, 8.01], [2.3, 7.64, 8.21], [5.61, 11.46, 9.99], [3.2, 11.46, 9.87], [3.19, 7.64, 10.27], [5.46, 7.64, 10.3], [0.09, 9.6, 11.2], [0.09, 13.31, 11.2], [2.46, 9.49, 11.29], [2.46, 13.42, 11.29], [5.63, 9.6, 13.45], [5.63, 13.31, 13.45], [3.27, 9.51, 13.55], [3.27, 13.4, 13.55], [2.29, 11.46, 14.49], [0.02, 11.46, 14.54], [0.0, 7.64, 14.67], [2.4, 7.64, 14.73], [5.58, 11.46, 16.64], [3.18, 11.46, 16.7], [3.2, 7.64, 16.84], [5.47, 7.64, 16.88], [0.09, 9.58, 17.83], [0.09, 13.33, 17.83], [2.46, 9.49, 17.93], [2.46, 13.42, 17.93], [5.63, 9.6, 20.09], [5.63, 13.31, 20.09], [3.27, 9.51, 20.18], [3.27, 13.4, 20.18], [2.29, 11.46, 21.13], [0.02, 11.46, 21.18], [0.0, 7.64, 21.31], [2.4, 7.64, 21.37], [5.58, 11.46, 23.28], [3.18, 11.46, 23.34], [3.2, 7.64, 23.48], [5.47, 7.64, 23.52], [0.09, 9.58, 24.47], [0.09, 13.33, 24.47], [2.46, 9.49, 24.57], [2.46, 13.42, 24.57], [5.66, 9.57, 26.76], [5.64, 13.23, 26.66], [3.29, 9.39, 26.86], [3.3, 13.36, 26.79], [2.24, 11.4, 27.68], [6.33, 11.42, 27.95], [0.12, 7.68, 28.1], [2.49, 7.61, 28.16], [4.38, 11.72, 30.48], [2.74, 13.06, 29.39], [2.76, 7.91, 31.94], [6.08, 8.17, 30.48], [4.56, 9.62, 31.51], [4.49, 13.91, 31.2], [1.19, 10.97, 31.47], [1.77, 14.24, 31.68], [4.9, 7.51, 43.69], [5.68, 5.05, 43.43], [1.32, 5.09, 41.73], [5.74, 6.87, 41.41], [5.97, 4.74, 39.66], [4.03, 6.52, 39.27], [6.08, 6.57, 37.59], [0.54, 4.01, 37.22], [4.36, 6.22, 35.56], [0.68, 5.86, 35.08], [0.88, 3.64, 33.46], [5.23, 5.42, 33.23], [5.81, 0.96, 43.69], [0.23, 13.78, 43.43], [2.22, 13.82, 41.73], [0.3, 0.33, 41.41], [0.53, 13.47, 39.66], [4.94, 15.25, 39.27], [0.65, 0.02, 37.63], [1.41, 12.7, 37.22], [5.3, 14.93, 35.59], [1.51, 14.56, 35.18], [1.75, 12.41, 33.42], [6.1, 14.23, 33.25], [3.09, 5.33, 43.69], [3.86, 2.87, 43.43], [5.86, 2.9, 41.73], [3.93, 4.69, 41.41], [4.16, 2.55, 39.66], [2.21, 4.34, 39.27], [4.27, 4.38, 37.6], [5.06, 1.81, 37.23], [2.58, 4.02, 35.47], [5.2, 3.68, 35.16], [5.45, 1.52, 33.59], [3.51, 3.26, 33.15], [3.99, 14.06, 43.69], [4.77, 11.6, 43.43], [0.41, 11.63, 41.73], [4.84, 13.42, 41.41], [5.07, 11.28, 39.66], [3.12, 13.07, 39.27], [5.17, 13.09, 37.6], [5.95, 10.53, 37.22], [3.45, 12.71, 35.49], [6.06, 12.37, 35.1], [6.3, 10.21, 33.51], [4.42, 11.93, 32.95], [1.27, 3.14, 43.69], [2.05, 0.69, 43.43], [4.04, 0.72, 41.73], [2.11, 2.51, 41.41], [2.34, 0.37, 39.66], [0.4, 2.16, 39.27], [2.47, 2.22, 37.62], [3.23, 14.87, 37.23], [0.79, 1.84, 35.56], [3.34, 1.4, 35.19], [3.56, 14.48, 33.55], [1.69, 1.06, 33.14], [2.18, 11.87, 43.69], [2.95, 9.42, 43.43], [4.95, 9.45, 41.73], [3.02, 11.24, 41.41], [3.25, 9.1, 39.66], [1.31, 10.89, 39.27], [3.36, 10.94, 37.62], [4.13, 8.35, 37.2], [1.63, 10.57, 35.54], [4.24, 10.2, 35.18], [4.5, 7.98, 33.57], [2.54, 9.86, 33.19], [0.36, 9.69, 43.69], [1.14, 7.23, 43.43], [3.13, 7.27, 41.73], [1.2, 9.06, 41.41], [1.43, 6.92, 39.66], [5.85, 8.71, 39.27], [1.55, 8.74, 37.58], [2.3, 6.16, 37.22], [6.23, 8.4, 35.52], [2.39, 7.95, 35.04], [2.66, 5.86, 33.27], [0.64, 7.62, 32.97]], "relaxed_positions_A": [[5.7, 2.01, 6.71], [5.69, 5.64, 6.72], [3.59, 1.85, 7.64], [3.58, 5.79, 7.64], [2.31, 3.82, 7.61], [0.05, 3.83, 7.85], [6.12, 0.01, 8.01], [2.3, 15.28, 8.21], [5.61, 3.82, 9.99], [3.2, 3.82, 9.87], [3.19, 0.0, 10.27], [5.46, 15.28, 10.3], [0.09, 1.96, 11.2], [0.09, 5.67, 11.2], [2.46, 1.86, 11.29], [2.46, 5.78, 11.29], [5.63, 1.96, 13.45], [5.63, 5.68, 13.45], [3.27, 1.87, 13.55], [3.27, 5.76, 13.55], [2.29, 3.82, 14.49], [0.02, 3.82, 14.54], [0.0, 0.0, 14.67], [2.4, 0.0, 14.73], [5.58, 3.82, 16.64], [3.18, 3.82, 16.7], [3.2, 0.0, 16.84], [5.47, 0.0, 16.88], [0.09, 1.94, 17.83], [0.09, 5.69, 17.83], [2.46, 1.86, 17.93], [2.46, 5.78, 17.93], [5.63, 1.96, 20.09], [5.63, 5.68, 20.09], [3.27, 1.87, 20.18], [3.27, 5.76, 20.18], [2.29, 3.82, 21.13], [0.02, 3.82, 21.18], [0.0, 0.0, 21.31], [2.4, 0.0, 21.37], [5.58, 3.82, 23.28], [3.18, 3.82, 23.34], [3.2, 0.0, 23.48], [5.47, 0.0, 23.52], [0.09, 1.94, 24.47], [0.09, 5.69, 24.47], [2.46, 1.86, 24.57], [2.46, 5.78, 24.57], [5.55, 2.08, 26.59], [5.61, 5.79, 26.76], [3.19, 1.85, 26.91], [3.22, 5.78, 26.87], [2.09, 3.86, 27.71], [6.07, 3.9, 27.94], [0.05, 0.05, 27.51], [2.31, 15.17, 28.17], [3.9, 4.66, 31.32], [4.11, 3.59, 29.15], [3.6, 1.4, 29.49], [5.43, 0.13, 29.71], [3.85, 1.0, 31.67], [3.83, 7.73, 30.06], [0.31, 2.25, 31.6], [0.8, 5.38, 31.74], [5.7, 9.65, 6.71], [5.69, 13.28, 6.72], [3.59, 9.48, 7.64], [3.58, 13.42, 7.64], [2.31, 11.45, 7.61], [0.05, 11.46, 7.85], [6.12, 7.65, 8.01], [2.3, 7.64, 8.21], [5.61, 11.46, 9.99], [3.2, 11.46, 9.87], [3.19, 7.64, 10.27], [5.46, 7.64, 10.3], [0.09, 9.6, 11.2], [0.09, 13.31, 11.2], [2.46, 9.49, 11.29], [2.46, 13.42, 11.29], [5.63, 9.6, 13.45], [5.63, 13.31, 13.45], [3.27, 9.51, 13.55], [3.27, 13.4, 13.55], [2.29, 11.46, 14.49], [0.02, 11.46, 14.54], [0.0, 7.64, 14.67], [2.4, 7.64, 14.73], [5.58, 11.46, 16.64], [3.18, 11.46, 16.7], [3.2, 7.64, 16.84], [5.47, 7.64, 16.88], [0.09, 9.58, 17.83], [0.09, 13.33, 17.83], [2.46, 9.49, 17.93], [2.46, 13.42, 17.93], [5.63, 9.6, 20.09], [5.63, 13.31, 20.09], [3.27, 9.51, 20.18], [3.27, 13.4, 20.18], [2.29, 11.46, 21.13], [0.02, 11.46, 21.18], [0.0, 7.64, 21.31], [2.4, 7.64, 21.37], [5.58, 11.46, 23.28], [3.18, 11.46, 23.34], [3.2, 7.64, 23.48], [5.47, 7.64, 23.52], [0.09, 9.58, 24.47], [0.09, 13.33, 24.47], [2.46, 9.49, 24.57], [2.46, 13.42, 24.57], [5.66, 9.59, 26.76], [5.64, 13.25, 26.67], [3.28, 9.43, 26.87], [3.3, 13.43, 26.8], [2.23, 11.44, 27.65], [6.33, 11.44, 27.97], [0.18, 7.72, 28.09], [2.53, 7.61, 28.17], [4.36, 11.72, 30.54], [2.82, 13.09, 29.36], [2.8, 7.88, 32.02], [6.11, 8.17, 30.46], [4.61, 9.64, 31.57], [4.57, 13.89, 31.24], [1.19, 10.98, 31.57], [1.77, 14.23, 31.78], [4.97, 7.46, 43.74], [5.74, 5.0, 43.48], [1.38, 5.03, 41.78], [5.81, 6.82, 41.46], [6.04, 4.68, 39.71], [4.1, 6.47, 39.31], [6.14, 6.5, 37.63], [0.57, 3.96, 37.29], [4.39, 6.15, 35.59], [0.68, 5.83, 35.17], [0.88, 3.64, 33.58], [5.23, 5.47, 33.25], [5.88, 0.91, 43.74], [0.29, 13.73, 43.48], [2.29, 13.76, 41.78], [0.36, 0.28, 41.46], [0.59, 13.41, 39.71], [5.0, 15.2, 39.31], [0.69, -0.04, 37.68], [1.46, 12.65, 37.28], [5.34, 14.88, 35.62], [1.54, 14.55, 35.28], [1.74, 12.4, 33.54], [6.05, 14.27, 33.31], [3.15, 5.27, 43.74], [3.93, 2.82, 43.48], [5.92, 2.85, 41.78], [3.99, 4.64, 41.46], [4.22, 2.5, 39.71], [2.28, 4.29, 39.31], [4.34, 4.33, 37.65], [5.1, 1.79, 37.31], [2.62, 3.97, 35.51], [5.2, 3.63, 35.19], [5.43, 1.52, 33.62], [3.44, 3.16, 33.21], [4.06, 14.0, 43.74], [4.84, 11.55, 43.48], [0.47, 11.58, 41.78], [4.9, 13.37, 41.46], [5.13, 11.23, 39.71], [3.19, 13.02, 39.31], [5.24, 13.06, 37.66], [5.99, 10.48, 37.29], [3.51, 12.66, 35.51], [6.08, 12.33, 35.16], [6.28, 10.23, 33.56], [4.41, 11.89, 33.04], [1.34, 3.09, 43.74], [2.11, 0.63, 43.48], [4.11, 0.67, 41.78], [2.18, 2.46, 41.46], [2.41, 0.32, 39.71], [0.46, 2.11, 39.31], [2.52, 2.14, 37.67], [3.27, 14.82, 37.31], [0.82, 1.79, 35.6], [3.38, 1.36, 35.28], [3.56, 14.47, 33.61], [1.73, 1.07, 33.22], [2.24, 11.82, 43.74], [3.02, 9.36, 43.48], [5.01, 9.4, 41.78], [3.08, 11.19, 41.46], [3.32, 9.05, 39.71], [1.37, 10.84, 39.31], [3.41, 10.87, 37.66], [4.18, 8.31, 37.29], [1.67, 10.51, 35.58], [4.26, 10.12, 35.23], [4.56, 7.96, 33.56], [2.55, 9.84, 33.26], [0.43, 9.64, 43.74], [1.2, 7.18, 43.48], [3.2, 7.22, 41.78], [1.27, 9.0, 41.46], [1.5, 6.87, 39.71], [5.91, 8.65, 39.31], [1.61, 8.66, 37.62], [2.36, 6.13, 37.29], [6.25, 8.33, 35.57], [2.43, 7.92, 35.15], [2.69, 5.78, 33.4], [0.68, 7.59, 33.03]], "largest_force_eV_per_A": 0.021}, "notes_on_the_results": {"known_limit": "The crystals have begun to react or mix, which the values include, where atoms have lost at least half of their shortest bonds to their own crystal and are bonded to the other: 4 Se of Cu₃PSe₄ (from Cu to Tc) and 1 P of Cu₃PSe₄ (from Se to Tc). Against measurements of liquid metals on crystals with a gap, this method's works of separation did worse than predicting no change. They are those of ideal, clean faces, and can be many times the measured ones, above all on diamond, SiC and nitrides.", "warnings": ["The Fermi level has reached r²SCAN's own valence band, whose carriers hold it back, so the barriers are less sure. The edges are read just behind the relaxed atoms.", "The interface has rearranged, moving an atom of Cu in Cu₃PSe₄ by 3.5 Å. The work includes that, and another search could end elsewhere."]}, "run_times": ["structure search with the learned potential PET-MAD and D3 (212 atoms): 656 s on 16 vCPUs (AMD EPYC).", "r²SCAN+rVV10 potentials and edges of a bulk crystal in our DFT code (16 atoms): 9 s on 16 vCPUs (AMD EPYC).", "HSE06 band edges of a bulk crystal in our DFT code (16 atoms): 11 s on 16 vCPUs (AMD EPYC).", "r²SCAN+rVV10 relaxation of a slab in our DFT code, 3 runs (84 to 212 atoms): 218 to 3,996 s each on 16 vCPUs (AMD EPYC, Intel Xeon).", "r²SCAN+rVV10 single point of a slab in our DFT code (212 atoms): 318 s on 60 vCPUs (AMD EPYC).", "r²SCAN+rVV10 single point of a slab in our DFT code, 2 runs (84 to 128 atoms): 94 to 207 s each on 16 vCPUs (AMD EPYC)."]}